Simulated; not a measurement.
{"film": "amorphous In–Zn oxide (In:Zn = 5:1)", "defect": "an added O₂ molecule", "series": "O₂ molecules in amorphous In–Zn oxide (In:Zn = 5:1), from site to site", "method": "Plane-wave PAW DFT in our DFT code, at the one k-point (¼, ¼, ¼) and at the film's own fixed lattice. r²SCAN found the structures, with the middle of a smooth cutoff at 330 eV in the searches and then at 540 eV. HSE06, DD-PBE0 and HISS are single points at those structures, at 510 eV. DD-PBE0 has 1/ε∞ = 0.244 of exact exchange, by the film's calculated ε∞, and HISS is a double range-separated hybrid. An even number of electrons was relaxed without spin, and then tested for a lower magnetic state in r²SCAN, but not in the hybrids. \"HSE06, relaxed\" is no single point, but has each structure converged again in HSE06. At each charge DFT relaxed starting structures about the site. Where a first round of those gave a form of the wanted sort, with an even number of electrons, a learned potential proposed more. The lowest form of that sort was taken, which needn't be the lowest in the cell. Where hops were searched, it then settled, step by step, into any lower minimum that it reaches with its charge kept, either over less than 0.2 eV or, if that minimum is no hop away, by a way no higher than its lowest hop. The film wasn't annealed about it. The two added O stay bonded: as a molecule at 0, a superoxide at −1 and a peroxide at −2. Unlike other even forms, the molecule was relaxed with spin, as a triplet, and has to keep at least 1.4 of its spin of 2 on its own atoms. Two separate added O may lie lower, and so may the charge −4, as two oxide ions. The first starts lay within about 3.5 Å of the chosen O, and were followed wherever they relaxed to. No dispersion correction was added, which would lower a molecule's energy in the film. Its turning and rattling are treated as harmonic vibrations, which is crude in a wide void. A hop moves the defect by over 1.5 Å, or changes which anions are bonded to each other. It keeps its charge all the way, and in r²SCAN has a barrier back of at least 0.15 eV. Ways on which the charge leaves for a band weren't aimed at, and don't count. A hop may only cross the void that it's in, and leaving that can take several times as much, so the lowest doesn't show how mobile it is. It starts beside its cell's widest void, so the barriers to leaving that are probably higher than those between narrower places. Only the triplet's moves to other voids were aimed at, and at most sites only to those in which the molecule has at least 1.6 of its spin. That shuts out narrow voids, and any where it shares its spin with the film's O. A way counts if it keeps 1.4 at every minimum, though it may have less at a saddle. Splitting, or bonding to the film's O as a singlet, may be easier. A hop's barrier is r²SCAN's highest saddle over the start, with no zero-point energy or correction for images. Where it has several, those within 0.1 eV of that one were tested too, and some lower ones, as where its prefactor is large. Its rate adds the waiting time over any of them that lengthens the wait by a quarter or more in some method. An untested one may still be the slowest. A rate is along that one way, and counts no time in any minimum but the start. A hop's end may fall further. A single hop may be undone, so these aren't the activation energies of diffusion. Climbing-image nudged elastic bands (NEBs) ran towards the likeliest neighbouring minima. A saddle was sought at each hump, and any that converged was relaxed down both sides, until saddles, or NEBs with no hump, joined the two ends, or a few rounds had run. The lowest hops found are given, with each sort of end in turn. Rates are from harmonic transition-state theory with quantum modes and no thermal expansion, times Skodje and Truhlar's tunnelling factor for a parabolic barrier. A prefactor is one saddle's rate divided by exp(−barrier/kT), so it includes the zero-point energy, which the barrier leaves out. Every method's rate has r²SCAN's prefactor, in which any other mode within 15 cm⁻¹ of zero counts as 15. The modes are the whole cell's, at the lower cutoff. Structures and charges are r²SCAN's. A way that was still unjoined after a few rounds of NEBs was dropped, unless those put it under every joined hop, in which case more were run. In, Ga and Zn count as bonded to O, F or N within 2.65, 2.35 and 2.5 Å, and to Cl within 0.35 more. Two anions are bonded within 2.1 Å, or 2.3 with Cl. A metal's count of O leaves out an added O₂. Its bond to O is broken or made if it passes that length by 0.15 Å on both sides.", "film's_making": "The film is modelled by 7 cubic, periodic and stoichiometric cells of 174 atoms, with no surface and no hydrogen of their own. A learned potential cooled each from a melt, at 30 K/ps from 1,900 to 700 K, at no pressure. Most compositions were cooled more slowly, but those like this one then tend to crystallise. 1 more of this film's cells was dropped for beginning to crystallise. r²SCAN relaxed the cells to zero pressure, though a cube keeps a shear stress of about 1 GPa, and aged them: it put a vacancy (neutral, and +2) or a proton at each O, or a hydride beside each metal atom, relaxed, undid that and relaxed again, and kept any form that was over 0.04 eV lower with no O–O or metal–metal bond. A wider search can still find lower ones. A sputtered or ALD film isn't made so, and its structure may differ.", "known_errors": "At 14 sites of seven such defects in two compositions, r²SCAN's search was repeated with about twice the starts and paths. Two, of F and Cl in an O's place, found lower starts and hadn't ended. Of the others' 14 lowest barriers, eight stayed within 0.05 eV, and six fell, by 3 to 23%, so a lower hop is often missed. Converged again in cells four times as large, in r²SCAN at the lower cutoff, 13 barriers moved by 0.06 eV (root mean square; 4% of their mean), and one of them by about 20%. Another, which moves 26 atoms, didn't converge there. At the same structures, 94 r²SCAN barriers, none of them O₂'s, differed in VASP by 0.05 eV (root mean square; 4% of their mean), and the oxide ion's by 9%. Against the RPA at the same structures, 131 barriers of F, Cl, N₂ and the oxide ion differed by 8% in r²SCAN, 4% in HSE06, 5% in DD-PBE0 and 14% in HISS (root mean squares, over their mean of 1.3 eV). These defects' prefactors weren't tested, and nor was the harmonic approximation.", "lab_check": "We know of no measured barrier or rate that is surely this defect's, so these values are unchecked.", "cell": {"atoms": "In60 Zn12 O102", "side_Å": 13.3, "film's_density_g/cm³": 6.63}, "site": "cell 1, site 146, an O that was chosen beside its cell's widest void", "charges": [{"charge": "0", "start": {"it_is": "a triplet O₂ molecule", "bonds": ["O–O at 1.217 Å"], "its_anions": [{"atom": "O", "its_metals_(and_how_many_O_each_has)": "none", "Bader_charge_e": 0.04, "spin": 1.01}, {"atom": "O", "its_metals_(and_how_many_O_each_has)": "In at 2.46 Å (4 O)", "Bader_charge_e": -0.18, "spin": 0.77}]}, "other_charges'_lowest_forms,_with_electrons_at_the_conduction_edge": {"−1": {"away_Å": 2.4, "over_this_start,_with_that_move_but_no_barrier_eV": {"r²SCAN": -0.29, "HSE06": -0.53, "DD-PBE0": -0.82, "HISS": -1.13, "HSE06, relaxed": -0.56}}, "−2": {"away_Å": 2.3, "over_this_start,_with_that_move_but_no_barrier_eV": {"r²SCAN": -0.16, "HSE06": -0.49, "DD-PBE0": -1.06, "HISS": -1.5, "HSE06, relaxed": -0.57}}}, "search": "24 relaxations at neighbouring places, 9 NEBs and 12 saddles, some of which may be the same", "hops": "None with a converged saddle, and its charge and spin kept all the way, was found within about 3.5 eV, which doesn't show that there is none.", "notes": ["It also shifts to and from a neighbouring place, over less than 0.2 eV and with too low a barrier back to count as a hop.", "r²SCAN's search found a way at about 0.92 eV on which its charge or spin doesn't stay in place, and which isn't counted.", "In r²SCAN, HSE06, DD-PBE0, HISS and relaxed HSE06, another charge's lowest form lies under this one, so it may sooner change its charge in a film that has free electrons. Doing so in place may take more."]}], "note_on_the_runs": "A run of rough relaxations has up to four, with the time of all and the steps of the longest.", "run_times": ["rough r²SCAN relaxations of a search, in our DFT code, 6 runs (176 atoms): 857 to 1,737 s each on 8 vCPUs (AMD EPYC, Intel Xeon).", "rough r²SCAN bands, with their saddles and descents, in our DFT code, 9 runs (176 atoms): 758 to 8,622 s each on 8 vCPUs (AMD EPYC, Intel Xeon)."]}